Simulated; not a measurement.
{"material": "Fd-3m ZnGa₂O₄(100) on P4₂/nmc Zn₃P₂(001)", "family": "junctions of semiconductors and insulators", "design": {"substrate": "Zn3P2", "film": "ZnGa2O4", "fit": 1}, "method": "One abrupt interface between two stoichiometric slabs in vacuum, at 0 K, with the film strained to the substrate. Indices are on the axes of each space group's standard setting. Each crystal was relaxed beforehand in r²SCAN+rVV10 in VASP. The learned potential PET-MAD ranked its faces and endings, and with D3 chose the arrangement, and but for magnetic metals and some other magnets set the film's thinning and inner displacements and each slab's far face, which DFT holds as they are. r²SCAN+rVV10 in our DFT code (PAW, 480 eV, dipole correction) relaxed up to 6 Å on each side of the interface, and the same atoms of each slab alone, for up to three pairs of endings. The values are those of the pair with the highest work of separation less the cost of its two cuts, which is the potential's less what the bare slabs gain in DFT. A further search with PET-MAD and D3 then tried ZnGa₂O₄(100) ending in a chessboard of its tetrahedral cations, which needs a doubled cell. Its best pair of endings was relaxed in the same way, with its next if that was within 0.5 J/m², unless the potential put them over 1.5 J/m² behind the first search's best. They're ranked against single points of the first search's leading pair on that build, whose relaxed bare substrate they use where they share it. In that ranking the cuts' costs are from the bare slabs' DFT energies, with the potential's allowance for one face of a slab having relaxed more than the other. Any lead of under 0.4 J/m² then counts as a tie. Band edges are those of the unstrained bulk crystals in HSE06, plus any spin–orbit shift, lined up by the atoms' potentials in each slab's middle, and followed to the interface along any field there. The spin–orbit shifts of Zn₃P₂ and ZnGa₂O₄ are from r²SCAN in VASP. For ZnGa₂O₄, VASP's first run ended with a residual of over 0.02 in its density, so the shifts are a second's, which left the kinetic energy's density unmixed.", "check_against_measurements": {"summary": "The valence offsets were compared with published measurements on 103 pairs, whatever face was measured, and the conduction offsets on 40, many of them derived from measured gaps. They were 0.91 and 0.93 eV off (root mean square). Half of the valence offsets were within 0.38 eV, but 19 missed by over 1 eV, and the worst by 3.9 eV. Sorted afterwards, those with a face that is said to be made neutral by a partly filled plane, or with a warning of a field, did no better than predicting no change, and those with a gap of over 6 eV were about 1.2 eV off. The work and the dipole are unchecked. About a fifth of the library was added after this comparison: most of its magnets, ordered alloys and semimetals, every crystal of over 24 atoms, and those with Pr, Nd or a noble gas.", "properties": {"valence offset": {"bar": "missed, with a mean error in a change of 0.92 eV, against a bar of 0.35 and 1.76 for predicting no change", "least_change_taken_as_resolved": "0.95 eV"}, "conduction offset": {"bar": "missed, with a mean error in a change of 0.70 eV, against a bar of 0.35 and 1.42 for predicting no change", "least_change_taken_as_resolved": "0.95 eV"}}}, "known_limit": "Our DFT code often warns that a k-mesh, which is shifted off Γ, lacks the crystal's symmetry. For 107 bulk crystals with that warning, the HSE06 gaps were within 0.1 eV of VASP's. Its effect on the slabs is untested.", "warnings": ["Only those faces of Zn₃P₂ that have small cells were tried, so it may have one of lower energy.", "Nothing tests how far the two crystals would react in time, or whether this interface could be grown. Other faces, endings or oxygen contents can give very different values."], "caution": "Some of these results are doubtful; see the notes after them.", "substrate": {"formula": "Zn3P2", "space_group": "P4_2/nmc", "lattice_lengths_A": [7.996, 7.996, 11.306], "face": "(001)", "cells_in_the_ending": 1, "outer_planes_before_relaxing": "Zn₂, P₂ at 1.2 Å, Zn₄ at 2.7 Å (the cut goes through a plane of P₄, and leaves it partly filled, with P₂)", "on_the_relaxed_bare_face": "each element's outermost atom lies at a depth of 0.0 Å for Zn and 0.6 Å for P", "hse06_gap_eV": 1.17, "r2scan_rvv10_gap_without_spin_orbit_coupling_eV": 0.68, "spin_orbit_coupling_included": true, "bare_ionisation_energy_eV": 3.25, "bare_electron_affinity_eV": 2.08}, "film": {"formula": "ZnGa2O4", "space_group": "Fd-3m", "lattice_lengths_A": [8.322, 8.322, 8.322], "face": "(100)", "cells_in_the_ending": 2, "outer_planes_before_relaxing": "Zn, Ga₄O₈ at 1.0 Å, Zn₂ at 2.1 Å", "on_the_relaxed_bare_face": "each element's outermost atom lies at a depth of 0.0 Å for Zn, 0.3 Å for O and 0.6 Å for Ga", "note": "The lattice lengths are the unstrained crystal's, and the bare levels the strained film's.", "hse06_gap_eV": 4.41, "r2scan_rvv10_gap_without_spin_orbit_coupling_eV": 3.21, "spin_orbit_coupling_included": true, "bare_ionisation_energy_eV": 7.59, "bare_electron_affinity_eV": 3.17}, "fit": "2 cells of ZnGa₂O₄(100) on 1 of Zn₃P₂(001), with [010] along [100], in 63.9 Å² and 206 atoms; the film is strained by −3.9% and −3.9% in the plane and +4.8% along its normal", "values": {"valence_offset_eV": -4.44, "conduction_offset_eV": -1.2, "work_of_separation_J_per_m2": null, "shortest_distance_across_A": 2.08, "interface_dipole_eV": null, "alignment": "a broken gap (type III), with the lower conduction edge in ZnGa₂O₄ and the higher valence edge in Zn₃P₂"}, "standard_errors": {"work_of_separation_J_per_m2": null, "valence_offset_eV": 0.69, "conduction_offset_eV": 0.69, "interface_dipole_eV": null, "shortest_distance_across_A": 0.24}, "definitions": {"valence_offset_eV": "The film's valence edge less the substrate's.", "conduction_offset_eV": "The film's conduction edge less the substrate's.", "work_of_separation_J_per_m2": "The energy to part the interface into two relaxed slabs, with the film still strained.", "shortest_distance_across_A": "The shortest distance between an atom of the substrate and one of the film.", "interface_dipole_eV": "How far joining raises the film's levels against the substrate's, from where a common vacuum level puts them.", "standard_errors": "Rough allowances for tied endings, a field in a slab, charge in r²SCAN's bands or a semimetal's gap on the k-mesh. They aren't statistical, and leave out the method's own error."}, "search": ["Zn₃P₂ ends, before relaxing and in one cell of its face, in Zn₂, P₂ at 1.2 Å, Zn₄ at 2.7 Å (the cut goes through a plane of P₄, and leaves it partly filled, with P₂)", "ZnGa₂O₄(100) is made neutral by a partly filled outer plane, and ends, before relaxing and in 2 cells of its face, in Zn, Ga₄O₈ at 1.0 Å, Zn₂ at 2.1 Å"], "other_endings": null, "bonding": "shortest distance across 2.08 Å (O–Zn, the film's atom first); contacts within 1.17 times their covalent radii and 0.7 Å of both atoms' shortest: O–Zn 3.1 per nm² at 2.08–2.10 Å, Zn–P 1.6 per nm² at 2.29 Å", "structure": {"cell_A": [[7.996, 0.0, 0.0], [0.0, 7.996, 0.0], [0.0, 0.0, 57.6]], "symbols": "Zn Zn P P Zn Zn Zn Zn P P P P Zn Zn Zn Zn Zn Zn P P P P Zn Zn Zn Zn Zn Zn P P P P Zn Zn Zn Zn Zn Zn P P P P Zn Zn Zn Zn Zn Zn P P P P Zn Zn Zn Zn Zn Zn P P P P Zn Zn Zn Zn Zn Zn P P P P Zn Zn Zn Zn P P Zn Zn Zn O O O O Ga Ga Ga Ga O O O O Zn Zn O O O O Ga Ga Ga Ga O O O O Zn Zn O O O O Ga Ga Ga Ga O O O O Zn Zn O O O O Ga Ga Ga Ga O O O O Zn Zn O O O O Ga Ga Ga Ga O O O O Zn Zn O O O O Ga Ga Ga Ga O O O O Zn Zn O O O O Ga Ga Ga Ga O O O O Zn Zn O O O O Ga Ga Ga Ga O O O O Zn Zn O O O O Ga Ga Ga Ga O O O O Zn", "substrate_atoms": 80, "positions_from_the_learned_potential_A": [[3.96, 5.95, 6.57], [3.96, 2.06, 6.57], [4.02, 0.01, 7.21], [3.98, 4.0, 7.48], [2.39, 0.01, 8.9], [5.63, 7.99, 8.91], [5.62, 3.99, 9.2], [2.35, 4.0, 9.21], [6.04, 1.93, 10.09], [1.95, 1.93, 10.09], [1.97, 6.07, 10.08], [6.05, 6.06, 10.08], [4.01, 5.79, 11.32], [4.0, 2.2, 11.33], [8.0, 2.27, 11.36], [0.01, 5.72, 11.34], [6.02, 7.98, 11.79], [1.97, 7.98, 11.8], [4.0, 0.0, 12.86], [4.0, 4.0, 12.88], [0.0, 0.0, 12.95], [0.0, 4.0, 12.97], [5.97, 4.0, 14.09], [2.02, 4.0, 14.09], [4.0, 1.74, 14.44], [4.0, 6.26, 14.44], [0.0, 6.26, 14.54], [0.0, 1.74, 14.54], [5.97, 2.03, 15.74], [2.03, 2.03, 15.74], [2.03, 5.97, 15.74], [5.97, 5.97, 15.74], [6.26, 0.0, 16.95], [1.74, 0.0, 16.95], [1.74, 4.0, 17.05], [6.26, 4.0, 17.05], [4.0, 5.97, 17.4], [4.0, 2.02, 17.4], [4.0, 0.0, 18.52], [0.0, 0.0, 18.53], [4.0, 4.0, 18.61], [0.0, 4.0, 18.62], [0.0, 6.02, 19.74], [0.0, 1.97, 19.74], [2.26, 0.0, 20.09], [5.74, 0.0, 20.09], [5.74, 4.0, 20.19], [2.26, 4.0, 20.19], [6.03, 1.97, 21.4], [1.97, 1.97, 21.4], [1.97, 6.03, 21.4], [6.03, 6.03, 21.4], [4.0, 5.74, 22.6], [4.0, 2.26, 22.6], [0.0, 2.26, 22.7], [0.0, 5.74, 22.7], [6.02, 0.0, 23.05], [1.97, 0.0, 23.05], [4.0, 0.0, 24.17], [3.94, 4.01, 24.12], [0.0, 7.99, 24.25], [7.96, 4.01, 24.22], [5.92, 4.07, 25.32], [1.99, 4.1, 25.35], [3.98, 1.78, 25.73], [4.01, 6.34, 25.88], [0.02, 6.23, 25.86], [0.03, 1.84, 25.78], [5.96, 2.07, 26.95], [2.06, 2.1, 26.99], [2.05, 6.0, 27.09], [5.99, 5.87, 27.07], [6.34, 0.02, 27.89], [1.5, 0.1, 27.99], [1.63, 4.01, 28.22], [6.44, 3.9, 28.24], [7.86, 0.1, 29.59], [0.12, 3.9, 29.96], [7.44, 6.06, 30.41], [7.51, 1.77, 31.11], [7.56, 1.68, 50.91], [0.34, 4.79, 50.54], [2.52, 2.59, 50.48], [4.45, 0.9, 50.54], [6.65, 6.72, 50.48], [4.37, 2.75, 50.21], [6.48, 4.87, 50.22], [0.55, 6.65, 50.33], [2.6, 0.69, 50.32], [0.82, 0.44, 51.03], [6.38, 2.87, 50.32], [4.6, 4.64, 50.14], [2.44, 6.79, 50.12], [1.51, 3.79, 49.37], [5.45, 7.73, 49.38], [6.43, 4.68, 48.24], [0.54, 6.87, 48.29], [2.37, 0.71, 48.28], [4.56, 2.8, 48.23], [6.47, 2.76, 48.09], [4.46, 4.77, 48.19], [2.51, 6.73, 48.21], [0.51, 0.74, 47.93], [2.53, 4.79, 47.99], [0.41, 2.68, 48.04], [6.57, 0.83, 48.04], [4.46, 6.71, 47.99], [7.47, 5.79, 47.06], [3.45, 1.76, 47.05], [0.39, 0.85, 46.05], [2.52, 6.72, 46.14], [4.41, 4.83, 46.13], [6.54, 2.7, 46.11], [4.46, 6.76, 45.98], [6.44, 0.78, 45.95], [0.47, 2.81, 45.95], [2.48, 4.78, 45.98], [0.53, 4.73, 45.82], [6.41, 6.84, 45.81], [4.52, 0.71, 45.81], [2.4, 2.83, 45.81], [1.47, 7.77, 44.88], [5.47, 3.77, 44.88], [6.41, 0.71, 43.94], [0.53, 2.83, 43.94], [2.41, 4.71, 43.94], [4.53, 6.83, 43.94], [6.47, 6.77, 43.79], [4.47, 0.77, 43.79], [2.47, 2.77, 43.79], [0.47, 4.77, 43.79], [2.53, 0.83, 43.64], [0.41, 6.71, 43.64], [6.53, 4.83, 43.64], [4.41, 2.71, 43.64], [7.47, 1.77, 42.7], [3.47, 5.77, 42.7], [0.41, 4.83, 41.76], [2.53, 2.71, 41.76], [4.41, 0.83, 41.76], [6.53, 6.71, 41.76], [4.47, 2.77, 41.61], [6.47, 4.77, 41.61], [0.47, 6.77, 41.61], [2.47, 0.77, 41.61], [0.53, 0.71, 41.46], [6.41, 2.83, 41.46], [4.53, 4.71, 41.46], [2.41, 6.83, 41.46], [1.47, 3.77, 40.52], [5.47, 7.77, 40.52], [6.41, 4.71, 39.58], [0.53, 6.83, 39.58], [2.41, 0.71, 39.58], [4.53, 2.83, 39.58], [6.47, 2.77, 39.43], [4.47, 4.77, 39.43], [2.47, 6.77, 39.43], [0.47, 0.77, 39.43], [2.53, 4.83, 39.28], [0.41, 2.71, 39.28], [6.53, 0.83, 39.28], [4.41, 6.71, 39.28], [7.47, 5.77, 38.34], [3.47, 1.77, 38.34], [0.39, 0.83, 37.39], [2.51, 6.71, 37.38], [4.41, 4.85, 37.39], [6.53, 2.73, 37.39], [4.43, 6.79, 37.28], [6.44, 0.8, 37.28], [0.47, 2.77, 37.27], [2.48, 4.77, 37.26], [0.53, 4.73, 37.07], [6.39, 6.84, 37.15], [4.52, 0.71, 37.07], [2.42, 2.84, 37.1], [1.46, 7.78, 36.17], [5.46, 3.78, 36.17], [6.41, 0.66, 35.21], [0.55, 2.82, 35.24], [2.46, 4.71, 35.2], [4.55, 6.79, 35.16], [6.46, 6.73, 35.25], [4.48, 0.72, 35.01], [2.5, 2.78, 35.12], [0.52, 4.76, 35.09], [2.52, 0.85, 34.94], [0.34, 6.74, 34.9], [6.54, 4.85, 34.89], [4.43, 2.69, 34.94], [7.5, 1.73, 34.04], [3.53, 5.73, 33.82], [0.49, 4.76, 33.15], [2.59, 2.66, 32.88], [4.4, 0.84, 33.02], [6.8, 6.42, 32.27], [4.56, 2.72, 32.98], [6.51, 4.68, 32.93], [0.51, 6.8, 32.96], [2.5, 0.7, 32.98], [0.57, 0.76, 32.7], [6.5, 2.74, 32.61], [4.64, 4.56, 32.71], [2.35, 6.84, 32.7], [1.43, 3.72, 31.86]], "relaxed_positions_A": [[3.96, 5.95, 6.57], [3.96, 2.06, 6.57], [4.02, 0.01, 7.21], [3.98, 4.0, 7.48], [2.39, 0.01, 8.9], [5.63, 7.99, 8.91], [5.62, 3.99, 9.2], [2.35, 4.0, 9.21], [6.04, 1.93, 10.09], [1.95, 1.93, 10.09], [1.97, 6.07, 10.08], [6.05, 6.06, 10.08], [4.01, 5.79, 11.32], [4.0, 2.2, 11.33], [8.0, 2.27, 11.36], [0.01, 5.72, 11.34], [6.02, 7.98, 11.79], [1.97, 7.98, 11.8], [4.0, 0.0, 12.86], [4.0, 4.0, 12.88], [0.0, 0.0, 12.95], [0.0, 4.0, 12.97], [5.97, 4.0, 14.09], [2.02, 4.0, 14.09], [4.0, 1.74, 14.44], [4.0, 6.26, 14.44], [0.0, 6.26, 14.54], [0.0, 1.74, 14.54], [5.97, 2.03, 15.74], [2.03, 2.03, 15.74], [2.03, 5.97, 15.74], [5.97, 5.97, 15.74], [6.26, 0.0, 16.95], [1.74, 0.0, 16.95], [1.74, 4.0, 17.05], [6.26, 4.0, 17.05], [4.0, 5.97, 17.4], [4.0, 2.02, 17.4], [4.0, 0.0, 18.52], [0.0, 0.0, 18.53], [4.0, 4.0, 18.61], [0.0, 4.0, 18.62], [0.0, 6.02, 19.74], [0.0, 1.97, 19.74], [2.26, 0.0, 20.09], [5.74, 0.0, 20.09], [5.74, 4.0, 20.19], [2.26, 4.0, 20.19], [6.03, 1.97, 21.4], [1.97, 1.97, 21.4], [1.97, 6.03, 21.4], [6.03, 6.03, 21.4], [4.0, 5.74, 22.6], [4.0, 2.26, 22.6], [0.0, 2.26, 22.7], [0.0, 5.74, 22.7], [6.02, 0.0, 23.05], [1.97, 0.0, 23.05], [4.0, 0.0, 24.17], [3.95, 4.01, 24.16], [0.0, 8.0, 24.28], [7.97, 4.01, 24.25], [5.93, 4.06, 25.31], [1.99, 4.07, 25.36], [3.97, 1.79, 25.73], [3.98, 6.29, 25.83], [0.02, 6.21, 25.86], [0.03, 1.83, 25.82], [5.94, 2.06, 26.99], [2.07, 2.08, 27.05], [2.05, 5.99, 27.11], [5.96, 5.91, 27.08], [6.37, 0.02, 27.93], [1.52, 0.06, 28.02], [1.63, 4.02, 28.21], [6.37, 3.94, 28.2], [7.89, 0.11, 29.67], [0.08, 3.93, 29.99], [7.38, 6.09, 30.43], [7.48, 1.83, 31.06], [7.57, 1.67, 50.9], [0.34, 4.78, 50.53], [2.52, 2.57, 50.47], [4.46, 0.88, 50.53], [6.66, 6.71, 50.47], [4.38, 2.74, 50.2], [6.49, 4.85, 50.21], [0.56, 6.64, 50.32], [2.6, 0.68, 50.31], [0.82, 0.42, 51.02], [6.39, 2.85, 50.31], [4.61, 4.63, 50.13], [2.44, 6.78, 50.11], [1.51, 3.78, 49.36], [5.46, 7.72, 49.37], [6.44, 4.67, 48.23], [0.55, 6.86, 48.28], [2.37, 0.7, 48.27], [4.57, 2.79, 48.22], [6.48, 2.75, 48.08], [4.47, 4.76, 48.18], [2.52, 6.72, 48.2], [0.52, 0.72, 47.92], [2.53, 4.78, 47.98], [0.42, 2.66, 48.03], [6.57, 0.81, 48.03], [4.46, 6.69, 47.98], [7.48, 5.78, 47.05], [3.46, 1.75, 47.04], [0.4, 0.84, 46.04], [2.53, 6.71, 46.13], [4.42, 4.82, 46.12], [6.55, 2.69, 46.1], [4.47, 6.75, 45.97], [6.45, 0.77, 45.94], [0.48, 2.79, 45.94], [2.48, 4.76, 45.97], [0.54, 4.72, 45.81], [6.41, 6.83, 45.8], [4.52, 0.69, 45.8], [2.41, 2.82, 45.8], [1.48, 7.76, 44.87], [5.48, 3.76, 44.87], [6.42, 0.7, 43.93], [0.54, 2.82, 43.93], [2.42, 4.7, 43.93], [4.54, 6.82, 43.93], [6.48, 6.76, 43.78], [4.48, 0.76, 43.78], [2.48, 2.76, 43.78], [0.48, 4.76, 43.78], [2.54, 0.82, 43.63], [0.42, 6.7, 43.63], [6.54, 4.82, 43.63], [4.42, 2.7, 43.63], [7.48, 1.76, 42.69], [3.48, 5.76, 42.69], [0.42, 4.82, 41.75], [2.54, 2.7, 41.75], [4.42, 0.82, 41.75], [6.54, 6.7, 41.75], [4.48, 2.76, 41.6], [6.48, 4.76, 41.6], [0.48, 6.76, 41.6], [2.48, 0.76, 41.6], [0.54, 0.7, 41.45], [6.42, 2.82, 41.45], [4.54, 4.7, 41.45], [2.42, 6.82, 41.45], [1.48, 3.76, 40.51], [5.48, 7.76, 40.51], [6.42, 4.7, 39.57], [0.54, 6.82, 39.57], [2.42, 0.7, 39.57], [4.54, 2.82, 39.57], [6.48, 2.76, 39.42], [4.48, 4.76, 39.42], [2.48, 6.76, 39.42], [0.48, 0.76, 39.42], [2.54, 4.82, 39.27], [0.42, 2.7, 39.27], [6.54, 0.82, 39.27], [4.42, 6.7, 39.27], [7.48, 5.76, 38.33], [3.48, 1.76, 38.33], [0.4, 0.82, 37.4], [2.52, 6.7, 37.39], [4.42, 4.83, 37.4], [6.54, 2.71, 37.4], [4.45, 6.77, 37.25], [6.46, 0.78, 37.25], [0.49, 2.76, 37.25], [2.49, 4.76, 37.23], [0.54, 4.71, 37.08], [6.4, 6.82, 37.13], [4.53, 0.69, 37.08], [2.42, 2.83, 37.1], [1.46, 7.76, 36.16], [5.47, 3.78, 36.16], [6.42, 0.66, 35.22], [0.55, 2.81, 35.25], [2.47, 4.71, 35.21], [4.55, 6.78, 35.17], [6.47, 6.71, 35.21], [4.49, 0.72, 35.0], [2.5, 2.77, 35.08], [0.52, 4.75, 35.06], [2.54, 0.83, 34.96], [0.36, 6.72, 34.92], [6.55, 4.83, 34.9], [4.43, 2.68, 34.96], [7.51, 1.72, 34.02], [3.53, 5.72, 33.79], [0.5, 4.74, 33.16], [2.58, 2.68, 32.95], [4.39, 0.84, 33.03], [6.76, 6.45, 32.4], [4.56, 2.72, 32.99], [6.52, 4.67, 32.91], [0.52, 6.8, 32.94], [2.49, 0.69, 32.98], [0.59, 0.74, 32.75], [6.48, 2.73, 32.65], [4.64, 4.55, 32.72], [2.36, 6.83, 32.73], [1.44, 3.71, 31.82]], "largest_force_eV_per_A": 0.044}, "notes_on_the_results": {"warnings": ["Zn₃P₂'s bare levels, and so the dipole, are those of its partly filled plane, and may be far from a real surface's. So may the line-up, where the crystals hardly bond.", "ZnGa₂O₄'s bare levels, and so the dipole, are those of its partly filled plane, and may be far from a real surface's. So may the line-up, where the crystals hardly bond.", "In r²SCAN's narrower gaps the two crystals' bands overlap, so charge that passes between them may make the offsets too small.", "Alone, the slab of ZnGa₂O₄ has rearranged, moving an atom of Zn by 1.2 Å. Its bare levels are that slab's, and the work is measured against it.", "Another arrangement ties with the reported one, so its values could have come first.", "The comparison with measurements was made on an earlier build than this pair's runs, and wasn't repeated on theirs."], "why_null": "Values of work_of_separation_J_per_m2, interface_dipole_eV and other_endings that aren't known to be sound are left out."}, "run_times": ["structure search with the learned potential PET-MAD and D3 (206 atoms): 1,128 s on 16 vCPUs (AMD EPYC).", "r²SCAN+rVV10 potentials and edges of a bulk crystal in our DFT code, 2 runs (14 to 40 atoms): 4 to 21 s each on 16 vCPUs (AMD EPYC).", "HSE06 band edges of a bulk crystal in our DFT code (40 atoms): 12 s on 60 vCPUs (AMD EPYC).", "HSE06 band edges of a bulk crystal in our DFT code (14 atoms): 18 s on 16 vCPUs (Intel Xeon).", "r²SCAN+rVV10 relaxation of a slab in our DFT code, 7 runs (80 to 206 atoms): 44 to 1,018 s each on 16 vCPUs (AMD EPYC).", "r²SCAN+rVV10 single point of a slab in our DFT code, 3 runs (206 atoms): 233 to 280 s each on 60 vCPUs (AMD EPYC, Intel Xeon).", "r²SCAN+rVV10 single point of a slab in our DFT code, 4 runs (80 to 126 atoms): 84 to 126 s each on 16 vCPUs (AMD EPYC, Intel Xeon).", "structure search with the learned potential PET-MAD and D3 (206 atoms): 991 s on 16 vCPUs (AMD EPYC).", "r²SCAN+rVV10 single point of a slab in our DFT code, 3 runs (206 atoms): 285 to 353 s each on 32 vCPUs (AMD EPYC, Intel Xeon).", "r²SCAN+rVV10 single point of a slab in our DFT code, 4 runs (80 to 126 atoms): 73 to 157 s each on 16 vCPUs (AMD EPYC, Intel Xeon).", "potentials and band edges of a bulk crystal in our DFT code, in r²SCAN+rVV10, 2 runs (14 to 40 atoms): 8 s each on 16 vCPUs (AMD EPYC, Intel Xeon).", "r²SCAN+rVV10 relaxation of a slab in our DFT code, 2 runs (206 atoms): 279 to 362 s each on 32 vCPUs (AMD EPYC, Intel Xeon).", "r²SCAN+rVV10 relaxation of a slab in our DFT code, 2 runs (80 to 126 atoms): 92 to 118 s each on 16 vCPUs (Intel Xeon).", "energies of bare slabs, with their faces cut and relaxed, in the learned potential PET-MAD with D3, 2 runs (126 atoms): 124 to 130 s each on 4 vCPUs (AMD EPYC).", "HSE06 band edges of Zn₃P₂, at listed points and over the zone, in our DFT code (40 atoms): 39 s on 16 vCPUs (AMD EPYC).", "HSE06 band edges of ZnGa₂O₄, at listed points and over the zone, in our DFT code (14 atoms): 19 s on 16 vCPUs (AMD EPYC)."]}